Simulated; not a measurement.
{"film": "amorphous InGaZnO₄", "defect": "an oxygen vacancy", "series": "Oxygen vacancies in amorphous InGaZnO₄, from site to site", "method": "Plane-wave PAW DFT in our DFT code, at the one k-point (¼, ¼, ¼) and at the film's own fixed lattice. r²SCAN found the structures, with the middle of a smooth cutoff at 330 eV in the searches and then at 540 eV. HSE06, DD-PBE0 and HISS are single points at those structures, at 510 eV. DD-PBE0 has 1/ε∞ = 0.276 of exact exchange, by the film's calculated ε∞, and HISS is a double range-separated hybrid. An even number of electrons was relaxed without spin, and then tested for a lower magnetic state in r²SCAN, but in the hybrids only at saddles with a narrow gap. \"HSE06, relaxed\" is no single point, but has each structure converged again in HSE06. At each charge DFT relaxed starting structures about the site, and for a full shell that stayed there a learned potential proposed more. The lowest form at the site was taken, which needn't be the lowest in the cell. Where hops were searched, it then settled, step by step, into any lower minimum that it reaches with its electrons kept, either over less than 0.2 eV or, if that minimum is no hop away, by a way no higher than its lowest hop. Values are for the settled form unless they say otherwise. A vacancy lies at that O site of the perfect film which is left over when all O are matched to those by the least movement, so it can move while trapped electrons stay on some of the same metals. An ionised one often settles at another site, and its main level then includes that move. Annealing, which wasn't done, would let an ionised one find lower sites and the glass close up further about it, and so raise its levels. A hop moves an O or H by over 1.5 Å to another site, or changes what an H is bonded to. It keeps any trapped electrons at every minimum and saddle on its way, and in r²SCAN has a barrier back of at least 0.15 eV. Its barrier is r²SCAN's highest saddle over the start, with no zero-point energy or correction for images. Where it has several, those within 0.1 eV of that one were tested too, and some lower ones, as where its prefactor is large. Its rate adds the waiting time over any of them that lengthens the wait by a quarter or more in some method. An untested one may still be the slowest. A rate is along that one way, and counts no time in any minimum but the start. A hop's end may fall further. A single hop may be undone, so these aren't the activation energies of diffusion. Climbing-image nudged elastic bands (NEBs) ran towards the likeliest neighbouring minima. A saddle was sought at each hump, and any that converged was relaxed down both sides, until saddles, or NEBs with no hump, joined the two ends, or a few rounds had run. The lowest hops found are given, with each sort of end in turn. Rates are from harmonic transition-state theory with quantum modes and no thermal expansion, times Skodje and Truhlar's tunnelling factor for a parabolic barrier. A prefactor is one saddle's rate divided by exp(−barrier/kT), so it includes the zero-point energy, which the barrier leaves out. Every method's rate has r²SCAN's prefactor, in which any other mode within 15 cm⁻¹ of zero counts as 15. The modes are the whole cell's, at the lower cutoff. Structures and charges are r²SCAN's. In, Ga and Zn count as bonded to O within 2.65, 2.35 and 2.5 Å, and to H within 2.45, 2.2 and 2.25. A bond to O is broken or made if it passes that by 0.15 Å on both sides. Coordinates are in Å from the O, the vacant site, the H or the middle of two H.", "film's_making": "The film is modelled by 8 cubic, periodic and stoichiometric cells of 168 atoms, with no surface and no hydrogen of their own. A learned potential cooled each from a melt, at 10 K/ps from 1,900 to 700 K, at no pressure. r²SCAN relaxed the cells to zero pressure, though a cube keeps a shear stress of about 1 GPa, and aged them: it put a vacancy (neutral, and +2) or a proton at each O, or a hydride beside each metal atom, relaxed, undid that and relaxed again, and kept any form that was over 0.04 eV lower with no O–O or metal–metal bond. A wider search can still find lower ones. A sputtered or ALD film isn't made so, and its structure may differ.", "known_errors": "At 34 sites r²SCAN's search was repeated with twice the effort and another seed. Of their 50 lowest barriers, 37 stayed within 0.05 eV. The rest moved by a median of 24%, and three several-fold, mostly as the defect began in another form. At the full cutoff and with opposite finite differences, 12 hops' r²SCAN prefactors moved by 0.08 of a decade (root mean square; 20%), but the harmonic approximation itself wasn't tested. Converged again in cells eight times as large, in r²SCAN at the lower cutoff, 61 barriers moved by 0.10 eV (root mean square; 12% of their mean), and most where the defect rearranges the film widely. Nine more had saddles whose filled level lay over r²SCAN's conduction edge or within 0.3 eV of it, and at least four of those ionised. Even with their electrons kept at the defect, the nine fell by 25% on average (17% in HSE06 at those structures), and two by over 75%. At the same structures, 31 r²SCAN barriers differed in VASP by 0.05 eV (root mean square; 6%). Against the RPA at the same structures, 36 barriers of defects with H were on average 12% lower in r²SCAN, and 7 to 8% in HSE06 and DD-PBE0, while HISS's scattered by 12%. For 24 of bare vacancies, the root mean square difference was 5% in HSE06 and DD-PBE0, 10% in r²SCAN and 14% in HISS. ", "lab_check": "We found no measured barrier or rate that is known to be this defect's, so these values are unchecked. Models of films' anneals and transistors' drift that were built on like calculations have missed their tests against measurements.", "cell": {"atoms": "In24 Ga24 Zn24 O96", "side_Å": 12.84, "film's_density_g/cm³": 5.84}, "site": "cell 5, site 92 (In3Ga), an O that was chosen at random, apart from its cell's others", "charges": [{"charge": "+2", "start": {"vacant_O_site_in_the_perfect_film": {"its_metals_(and_how_many_O_each_has)": "Ga at 1.83 Å (4 O), In at 2.11 Å (6 O), In at 2.18 Å (6 O), In at 2.27 Å (6 O)", "Bader_charge_e": -1.32, "electron's_potential_energy_over_the_mean_at_O_eV": -0.35}}, "search": "11 relaxations at neighbouring places, 20 NEBs and 21 saddles", "hops": [{"hop": "the vacancy moves", "saddles_on_the_way": 1, "film's_change": {"furthest_move": "O by 2.60 Å", "move_over_0.5_Å": "4 O, 3 Zn, 1 In and 1 Ga", "bonds_broken": "3 In–O, 1 Ga–O and 6 Zn–O", "bonds_made": "4 In–O, 1 Ga–O and 1 Zn–O"}, "saddle": {"its_unstable_mode_moves_most": "O", "moving_O's_metals": "Ga at 1.78 Å (4 O), In at 2.17 Å (6 O), Zn at 2.46 Å (4 O)", "atoms_within_3.5_Å_of_the_moving_O_xyz": "O 0.00 0.00 0.00; Ga 0.67 0.57 -1.55; In -1.99 0.08 0.85; Zn 0.88 -1.70 1.54; O -0.65 -0.81 2.37; O -0.61 1.51 -2.53; O 2.08 1.77 -1.58; O -2.82 -1.07 -0.90; O 1.68 -0.66 -2.63; In -0.25 2.92 1.41; Zn -1.72 -2.74 -0.88; Zn 2.27 0.68 2.44", "imaginary_wavenumber_cm⁻¹": 97}, "end": {"metals_about_the_emptied_site": "GaZn3"}, "end_over_the_start_eV": {"r²SCAN": -0.38, "HSE06": -0.42, "DD-PBE0": -0.44, "HISS": -0.57, "HSE06, relaxed": -0.43}, "barrier_eV": {"r²SCAN": 0.43, "HSE06": 0.4, "DD-PBE0": 0.39, "HISS": 0.29, "HSE06, relaxed": 0.4}, "barrier's_range_across_methods": {"eV": 0.14, "percent_of_their_mean": 37}, "zero-point_change_eV": 0.04, "rates": {"100 °C": {"prefactor_THz": 3.8, "log10_of_the_rate_per_second": {"r²SCAN": 6.8, "HSE06": 7.2, "DD-PBE0": 7.3, "HISS": 8.7, "HSE06, relaxed": 7.2}, "range_in_decades": 1.9}, "250 °C": {"prefactor_THz": 5.0, "log10_of_the_rate_per_second": {"r²SCAN": 8.6, "HSE06": 8.8, "DD-PBE0": 8.9, "HISS": 9.9, "HSE06, relaxed": 8.9}, "range_in_decades": 1.4}, "400 °C": {"prefactor_THz": 5.6, "log10_of_the_rate_per_second": {"r²SCAN": 9.5, "HSE06": 9.7, "DD-PBE0": 9.8, "HISS": 10.6, "HSE06, relaxed": 9.8}, "range_in_decades": 1.1}}}, {"hop": "the vacancy moves", "saddles_on_the_way": 3, "at_the_highest": "a rearrangement on the way", "film's_change": {"furthest_move": "O by 1.87 Å", "move_over_0.5_Å": "4 O, 3 Zn, 2 Ga and 1 In", "bonds_broken": "1 In–O, 2 Ga–O and 3 Zn–O", "bonds_made": "1 In–O, 2 Ga–O and 4 Zn–O"}, "saddle": {"its_unstable_mode_moves_most": "O", "moving_O's_metals": "Ga at 1.83 Å (4 O), In at 2.04 Å (5 O)", "atoms_within_3.5_Å_of_the_moving_O_xyz": "O 0.00 0.00 0.00; Ga 0.53 0.07 -1.75; In -1.81 -0.36 0.87; Zn 0.80 -2.22 1.07; O -1.32 1.27 2.10; O 0.67 -1.80 -2.02; O -0.56 -1.58 2.27; O 1.53 0.83 2.32; Ga 0.12 2.46 1.55; O -0.85 1.06 -2.58; O 2.46 -1.60 0.35; O 2.08 1.00 -1.96; Ga 2.88 -0.09 1.23; O -3.09 0.46 -0.70; In -2.09 2.19 -1.28; O -0.91 3.27 0.09", "imaginary_wavenumber_cm⁻¹": 104}, "end": {"metals_about_the_emptied_site": "InGa2"}, "end_over_the_start_eV": {"r²SCAN": 0.01, "HSE06": 0.09, "DD-PBE0": 0.11, "HISS": 0.22, "HSE06, relaxed": 0.06}, "barrier_eV": {"r²SCAN": 0.44, "HSE06": 0.5, "DD-PBE0": 0.52, "HISS": 0.6, "HSE06, relaxed": 0.49}, "barrier's_range_across_methods": {"eV": 0.16, "percent_of_their_mean": 31}, "zero-point_change_eV": -0.04, "rates": {"100 °C": {"prefactor_THz": 63.0, "log10_of_the_rate_per_second": {"r²SCAN": 7.8, "HSE06": 7.0, "DD-PBE0": 6.7, "HISS": 5.6, "HSE06, relaxed": 7.1}, "range_in_decades": 2.2}, "250 °C": {"prefactor_THz": 58.0, "log10_of_the_rate_per_second": {"r²SCAN": 9.5, "HSE06": 8.9, "DD-PBE0": 8.7, "HISS": 7.9, "HSE06, relaxed": 9.0}, "range_in_decades": 1.6}, "400 °C": {"prefactor_THz": 56.0, "log10_of_the_rate_per_second": {"r²SCAN": 10.4, "HSE06": 10.0, "DD-PBE0": 9.8, "HISS": 9.2, "HSE06, relaxed": 10.0}, "range_in_decades": 1.2}}}, {"hop": "the vacancy moves", "saddles_on_the_way": 1, "film's_change": {"furthest_move": "O by 2.70 Å", "move_over_0.5_Å": "1 O, 1 Zn and 2 In", "bonds_broken": "2 In–O and 3 Zn–O", "bonds_made": "3 In–O, 1 Ga–O and 1 Zn–O"}, "saddle": {"its_unstable_mode_moves_most": "O", "moving_O's_metals": "In at 2.04 Å (5 O), In at 2.09 Å (6 O)", "atoms_within_3.5_Å_of_the_moving_O_xyz": "O 0.00 0.00 0.00; In 0.66 1.21 -1.51; In 0.61 -1.82 0.83; Zn -0.91 1.86 1.46; O 0.72 2.50 0.29; O -0.46 -2.66 -0.85; O 0.27 0.97 2.66; In -2.79 0.19 -0.66; O -1.70 -0.29 -2.40; In 2.03 1.47 1.69; O -0.95 -1.86 2.33; O 1.91 -0.17 -2.50; O -2.65 1.83 0.63; Ga -0.99 -1.99 -2.53", "imaginary_wavenumber_cm⁻¹": 127}, "end": {"metals_about_the_emptied_site": "In3Zn"}, "end_over_the_start_eV": {"r²SCAN": -1.35, "HSE06": -1.33, "DD-PBE0": -1.33, "HISS": -1.37, "HSE06, relaxed": -1.35}, "barrier_eV": {"r²SCAN": 0.5, "HSE06": 0.5, "DD-PBE0": 0.5, "HISS": 0.45, "HSE06, relaxed": 0.49}, "barrier's_range_across_methods": {"eV": 0.05, "percent_of_their_mean": 11}, "zero-point_change_eV": 0.01, "rates": {"100 °C": {"prefactor_THz": 29.0, "log10_of_the_rate_per_second": {"r²SCAN": 6.8, "HSE06": 6.7, "DD-PBE0": 6.7, "HISS": 7.4, "HSE06, relaxed": 6.8}, "range_in_decades": 0.7}, "250 °C": {"prefactor_THz": 34.0, "log10_of_the_rate_per_second": {"r²SCAN": 8.7, "HSE06": 8.7, "DD-PBE0": 8.7, "HISS": 9.2, "HSE06, relaxed": 8.8}, "range_in_decades": 0.5}, "400 °C": {"prefactor_THz": 37.0, "log10_of_the_rate_per_second": {"r²SCAN": 9.8, "HSE06": 9.8, "DD-PBE0": 9.8, "HISS": 10.2, "HSE06, relaxed": 9.9}, "range_in_decades": 0.4}}}]}, {"charge": "0", "start": {"vacant_O_site_in_the_perfect_film": {"its_metals_(and_how_many_O_each_has)": "Ga at 1.83 Å (4 O), In at 2.11 Å (6 O), In at 2.18 Å (6 O), In at 2.27 Å (6 O)", "Bader_charge_e": -1.32, "electron's_potential_energy_over_the_mean_at_O_eV": -0.35}, "trapped_electrons": {"of_the_highest_filled_level": "Ga with 3 O has 21% (and gains 0.77 e), In with 5 O has 10% (and gains 0.35 e)", "closest_of_those_metals": "Ga–In at 2.95 Å, against 3.72 in the perfect film"}}, "search": "12 relaxations at neighbouring places, 17 NEBs and 18 saddles", "ionising": "It can give electrons to the conduction band. In r²SCAN the lowest such way found has its top 0.91 eV over the start. That is only an upper bound, and has no rate, since the band lies well over its true edge at this k-point. That way is lower than any hop that was found at this charge, so in r²SCAN it would probably ionise first.", "hops": [{"hop": "the vacancy moves", "saddles_on_the_way": 1, "film's_change": {"furthest_move": "O by 2.89 Å", "move_over_0.5_Å": "2 O and 1 In", "bonds_broken": "1 In–O, 1 Ga–O and 1 Zn–O", "bonds_made": "3 In–O and 1 Ga–O"}, "saddle": {"its_unstable_mode_moves_most": "O", "moving_O's_metals": "In at 2.14 Å (5 O), Ga at 2.18 Å (4 O), Ga at 2.22 Å (4 O), In at 2.41 Å (6 O)", "atoms_within_3.5_Å_of_the_moving_O_xyz": "O 0.00 0.00 0.00; In -2.08 -0.05 -0.50; Ga 0.70 0.15 -2.05; Ga 0.10 -0.13 2.21; In -0.04 2.39 0.26; O 1.10 1.41 1.85; O 0.85 -1.70 -2.00; O -1.99 1.70 0.97; Zn 1.85 -2.35 -0.34; Zn 2.66 0.05 1.72", "imaginary_wavenumber_cm⁻¹": 316}, "end": {"trapped_electrons": {"of_the_highest_filled_level": "Ga with 3 O has 34% (and gains 0.88 e), In with 5 O has 5% (and gains 0.14 e)", "closest_of_those_metals": "Ga–In at 3.36 Å, against 3.35 in the perfect film"}, "metals_about_the_emptied_site": "InGaZn"}, "end_over_the_start_eV": {"r²SCAN": -0.18, "HSE06": -0.1, "DD-PBE0": -0.09, "HISS": -0.13, "HSE06, relaxed": -0.11}, "barrier_eV": {"r²SCAN": 1.52, "HSE06": 1.74, "DD-PBE0": 1.88, "HISS": 2.27, "HSE06, relaxed": 1.73}, "barrier's_range_across_methods": {"eV": 0.74, "percent_of_their_mean": 41}, "zero-point_change_eV": -0.07, "rates": {"100 °C": {"prefactor_THz": 570.0, "log10_of_the_rate_per_second": {"DD-PBE0": -10.6, "HISS": -15.9}, "range_in_decades": 5.3}, "250 °C": {"prefactor_THz": 440.0, "log10_of_the_rate_per_second": {"DD-PBE0": -3.4, "HISS": -7.2}, "range_in_decades": 3.7}, "400 °C": {"prefactor_THz": 400.0, "log10_of_the_rate_per_second": {"DD-PBE0": 0.5, "HISS": -2.4}, "range_in_decades": 2.9}}, "notes": ["At the saddle, in r²SCAN, HSE06 and relaxed HSE06, the highest filled level lies over the conduction edge or within 0.3 eV of it, so in a larger cell the band may take its electrons.", "At the end, in r²SCAN, the highest filled level lies over the conduction edge or within 0.3 eV of it, so in a larger cell the band may take its electrons."]}]}], "note_on_the_runs": "A run of rough relaxations has up to four, with the time of all and the steps of the longest.", "run_times": ["rough r²SCAN relaxations of a search, in our DFT code, 6 runs (167 atoms): 191 to 482 s each on 8 vCPUs (AMD EPYC).", "rough r²SCAN bands, with their saddles and descents, in our DFT code, 37 runs (167 atoms): 134 to 1,507 s each on 8 vCPUs (AMD EPYC, Intel Xeon).", "r²SCAN saddle search and single point, in our DFT code, 5 runs (167 atoms): 250 to 409 s each on 8 vCPUs (AMD EPYC).", "single points in HSE06, DD-PBE0, HISS, with the search for lower states, in our DFT code, 8 runs (167 atoms): 36 to 96 s each on one H200.", "HSE06 saddle search and single point, in our DFT code, 4 runs (167 atoms): 29 to 33 s each on one H200.", "r²SCAN relaxation and single point, in our DFT code, 4 runs (167 atoms): 196 to 261 s each on 8 vCPUs (AMD EPYC).", "HSE06 relaxation and single point, in our DFT code, 3 runs (167 atoms): 23 to 37 s each on one H200.", "the whole cell's rough r²SCAN force constants, by finite differences, in our DFT code, 4 runs (167 atoms): 173 to 235 s each on one H100.", "HSE06 relaxation and single point, in our DFT code (167 atoms): 28 s on one H100.", "the whole cell's rough r²SCAN force constants, by finite differences, in our DFT code, 4 runs (167 atoms): 163 to 406 s each on one H200.", "single points in r²SCAN, HSE06, DD-PBE0, HISS, with the search for lower states, in our DFT code, 3 runs (167 atoms): 40 to 46 s each on one H100."]}